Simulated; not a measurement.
{"material": "Pmn2₁ Cu₂HgSiS₄(010) on Fdd2 Sr₃As₄(010)", "family": "junctions of semiconductors and insulators", "design": {"substrate": "Sr3As4", "film": "Cu2HgSiS4", "fit": 1}, "method": "One abrupt interface between two stoichiometric slabs in vacuum, at 0 K, with the film strained to the substrate. Indices are on the axes of each space group's standard setting. Each crystal was relaxed beforehand in r²SCAN+rVV10 in VASP. The learned potential PET-MAD ranked its faces and endings, and with D3 chose the arrangement, and but for magnetic metals and some other magnets set the film's thinning and inner displacements and each slab's far face, which DFT holds as they are. r²SCAN+rVV10 in our DFT code (PAW, 480 eV, dipole correction) relaxed up to 6 Å on each side of the interface, and the same atoms of each slab alone, for up to three pairs of endings. The values are those of the pair with the highest work of separation less the cost of its two cuts, which is the potential's less what the bare slabs gain in DFT. Band edges are those of the unstrained bulk crystals in HSE06, plus any spin–orbit shift from r²SCAN in VASP, lined up by the atoms' potentials in each slab's middle, and followed to the interface along any field there.", "check_against_measurements": {"summary": "The valence offsets were compared with published measurements on 103 pairs, whatever face was measured, and the conduction offsets on 40, many of them derived from measured gaps. They were 0.91 and 0.93 eV off (root mean square). Half of the valence offsets were within 0.38 eV, but 19 missed by over 1 eV, and the worst by 3.9 eV. Sorted afterwards, those with a face that is said to be made neutral by a partly filled plane, or with a warning of a field, did no better than predicting no change, and those with a gap of over 6 eV were about 1.2 eV off. The work and the dipole are unchecked. About a fifth of the library was added after this comparison: most of its magnets, ordered alloys and semimetals, every crystal of over 24 atoms, and those with Pr, Nd or a noble gas.", "properties": {"valence offset": {"bar": "missed, with a mean error in a change of 0.92 eV, against a bar of 0.35 and 1.76 for predicting no change", "least_change_taken_as_resolved": "0.95 eV"}, "conduction offset": {"bar": "missed, with a mean error in a change of 0.70 eV, against a bar of 0.35 and 1.42 for predicting no change", "least_change_taken_as_resolved": "0.95 eV"}}}, "known_limit": "Our DFT code often warns that a k-mesh, which is shifted off Γ, lacks the crystal's symmetry. For 107 bulk crystals with that warning, the HSE06 gaps were within 0.1 eV of VASP's. Its effect on the slabs is untested.", "warnings": ["Nothing tests how far the two crystals would react in time, or whether this interface could be grown. Other faces, endings or oxygen contents can give very different values."], "caution": "Some of these results are doubtful; see the notes after them.", "substrate": {"formula": "Sr3As4", "space_group": "Fdd2", "lattice_lengths_A": [14.872, 17.891, 5.984], "face": "(010)", "cells_in_the_ending": 1, "outer_planes_before_relaxing": "SrAs, SrAs₂ at 1.5 Å, SrAs at 2.9 Å", "on_the_relaxed_bare_face": "each element's outermost atom lies at a depth of 0.0 Å for As and 0.1 Å for Sr", "hse06_gap_eV": 1.13, "r2scan_rvv10_gap_without_spin_orbit_coupling_eV": 0.83, "spin_orbit_coupling_included": true, "bare_ionisation_energy_eV": 3.79, "bare_electron_affinity_eV": 2.66}, "film": {"formula": "Cu2HgSiS4", "space_group": "Pmn2_1", "lattice_lengths_A": [7.58, 6.42, 6.249], "face": "(010)", "cells_in_the_ending": 1, "outer_planes_before_relaxing": "Cu₂S₂, SiS at 0.9 Å, HgS at 1.2 Å", "on_the_relaxed_bare_face": "each element's outermost atom lies at a depth of 0.0 Å for S, 0.9 Å for Cu, 1.1 Å for Si and 1.4 Å for Hg", "note": "The lattice lengths are the unstrained crystal's, and the bare levels the strained film's.", "hse06_gap_eV": 1.64, "r2scan_rvv10_gap_without_spin_orbit_coupling_eV": 0.74, "spin_orbit_coupling_included": true, "bare_ionisation_energy_eV": 5.92, "bare_electron_affinity_eV": 4.28}, "fit": "2 cells of Cu₂HgSiS₄(010) on 2 of Sr₃As₄(010), with [001] along [001], in 89.0 Å² and 198 atoms; the film is strained by −1.9% and −4.2% in the plane and +3.3% along its normal", "values": {"valence_offset_eV": -0.6, "conduction_offset_eV": -0.09, "work_of_separation_J_per_m2": 0.63, "shortest_distance_across_A": 2.4, "interface_dipole_eV": 1.53, "alignment": "between types I and II, as the two conduction edges are nearly level"}, "standard_errors": {}, "definitions": {"valence_offset_eV": "The film's valence edge less the substrate's.", "conduction_offset_eV": "The film's conduction edge less the substrate's.", "work_of_separation_J_per_m2": "The energy to part the interface into two relaxed slabs, with the film still strained.", "shortest_distance_across_A": "The shortest distance between an atom of the substrate and one of the film.", "interface_dipole_eV": "How far joining raises the film's levels against the substrate's, from where a common vacuum level puts them."}, "search": ["the learned potential PET-MAD, with D3's dispersion, relaxed 32 placings, and has a work of separation of 0.71 J/m² for this one", "Sr₃As₄ ends, before relaxing and in one cell of its face, in SrAs, SrAs₂ at 1.5 Å, SrAs at 2.9 Å", "Cu₂HgSiS₄ ends, before relaxing and in one cell of its face, in Cu₂S₂, SiS at 0.9 Å, HgS at 1.2 Å"], "other_endings": [], "bonding": "shortest distance across 2.40 Å (Cu–As, the film's atom first); contacts within 1.17 times their covalent radii and 0.7 Å of both atoms' shortest: Cu–As 1.1 per nm² at 2.40 Å, Hg–As 1.1 per nm² at 2.59 Å, S–Sr 5.6 per nm² at 2.94–3.39 Å, Cu–Sr 1.1 per nm² at 3.26 Å", "structure": {"cell_A": [[5.984, 0.0, 0.0], [0.0, 14.872, 0.0], [0.0, 0.0, 60.48]], "symbols": "Sr As As Sr As As Sr Sr As As Sr As As Sr Sr As As Sr As As Sr Sr As As Sr As As Sr Sr As As Sr As As Sr Sr As As Sr As As Sr Sr As As Sr As As Sr Sr As As Sr As As Sr Sr As As Sr As As Sr Sr As As Sr As As Sr S S Cu Cu S Si Hg S S Hg Si S Cu Cu S S S S Cu Cu S Si Hg S S Hg Si S Cu Cu S S S S Cu Cu S Si Hg S S Hg Si S Cu Cu S S S S Cu Cu S Si Hg S S Hg Si S Cu Cu S S S S Cu Cu S Si Hg S S Hg Si S Cu Cu S S S S Cu Cu S Si Hg S S Hg Si S Cu Cu S S S S Cu Cu S Si Hg S S Hg Si S Cu Cu S S S S Cu Cu S Si Hg S S Hg Si S Cu Cu S S", "substrate_atoms": 70, "positions_from_the_learned_potential_A": [[1.48, 3.94, 6.68], [4.45, 4.97, 6.58], [2.95, 1.29, 7.8], [0.0, 14.81, 8.15], [5.95, 6.24, 8.07], [1.41, 2.44, 9.41], [4.38, 3.7, 9.49], [2.82, 0.04, 11.0], [2.87, 6.13, 11.07], [4.5, 2.44, 12.44], [1.5, 3.72, 12.48], [4.5, 5.0, 12.52], [2.88, 1.28, 13.9], [2.84, 7.4, 13.96], [4.34, 3.69, 15.47], [1.39, 4.99, 15.52], [0.01, 1.28, 16.91], [3.0, 0.0, 16.95], [3.01, 6.16, 16.99], [4.38, 2.44, 18.38], [1.35, 3.75, 18.43], [5.83, 0.03, 19.94], [5.87, 6.16, 20.0], [1.51, 2.44, 21.38], [4.5, 3.72, 21.42], [1.51, 5.0, 21.47], [5.9, 1.31, 22.86], [5.81, 7.4, 22.9], [1.42, 3.66, 24.41], [4.45, 4.95, 24.5], [3.23, 1.19, 25.74], [0.11, 14.74, 26.55], [0.02, 6.18, 25.95], [1.78, 2.49, 27.22], [4.64, 3.57, 27.39], [4.48, 11.37, 6.68], [1.46, 12.41, 6.58], [5.94, 8.73, 7.8], [2.99, 7.37, 8.15], [2.96, 13.68, 8.07], [4.4, 9.88, 9.41], [1.38, 11.14, 9.49], [5.81, 7.48, 11.0], [5.86, 13.56, 11.07], [1.51, 9.88, 12.44], [4.5, 11.15, 12.48], [1.51, 12.43, 12.52], [5.87, 8.71, 13.9], [5.83, 14.84, 13.96], [1.35, 11.12, 15.47], [4.38, 12.43, 15.52], [3.01, 8.71, 16.91], [0.01, 7.44, 16.95], [0.01, 13.59, 16.99], [1.39, 9.88, 18.38], [4.34, 11.19, 18.43], [2.84, 7.47, 19.94], [2.88, 13.59, 20.0], [4.5, 9.88, 21.38], [1.5, 11.15, 21.42], [4.5, 12.43, 21.47], [2.88, 8.74, 22.84], [2.82, 14.83, 22.94], [4.35, 11.23, 24.36], [1.37, 12.47, 24.56], [5.96, 8.67, 25.74], [3.0, 7.3, 26.07], [3.02, 13.58, 26.06], [4.37, 9.91, 27.1], [1.45, 10.94, 27.31], [2.77, 1.17, 53.9], [2.77, 11.97, 53.88], [4.77, 0.97, 52.99], [4.77, 12.13, 52.98], [5.93, 2.83, 53.14], [2.05, 2.85, 52.81], [2.19, 14.02, 52.51], [5.62, 13.99, 52.19], [2.46, 2.84, 50.68], [4.99, 2.84, 50.67], [5.01, 13.99, 50.15], [2.89, 13.99, 50.06], [1.99, 1.06, 49.34], [2.0, 12.04, 49.33], [5.74, 0.86, 49.17], [5.74, 12.26, 49.16], [2.73, 1.16, 47.17], [2.73, 11.94, 47.16], [4.97, 0.92, 47.04], [4.97, 12.18, 47.04], [5.86, 2.83, 46.25], [1.98, 2.83, 46.08], [1.98, 13.99, 45.85], [5.46, 13.99, 45.73], [2.46, 2.83, 43.99], [4.97, 2.84, 43.87], [4.97, 13.99, 43.64], [2.86, 13.99, 43.47], [1.97, 1.03, 42.69], [1.98, 12.07, 42.68], [5.72, 0.79, 42.56], [5.73, 12.32, 42.56], [2.73, 1.16, 40.54], [2.73, 11.94, 40.53], [4.97, 0.92, 40.41], [4.97, 12.18, 40.41], [5.86, 2.83, 39.62], [1.98, 2.83, 39.45], [1.98, 13.99, 39.22], [5.46, 13.99, 39.1], [2.46, 2.83, 37.36], [4.97, 2.84, 37.24], [4.97, 13.99, 37.01], [2.86, 13.99, 36.84], [1.97, 1.03, 36.06], [1.98, 12.07, 36.05], [5.72, 0.79, 35.93], [5.73, 12.32, 35.93], [2.78, 1.07, 33.95], [2.72, 11.99, 33.92], [5.01, 0.83, 33.77], [4.97, 12.01, 33.77], [5.97, 2.81, 33.26], [2.1, 2.84, 33.02], [1.94, 13.99, 32.53], [5.38, 13.93, 32.44], [2.64, 2.84, 30.94], [5.14, 3.08, 30.97], [4.92, 14.16, 30.36], [2.81, 14.21, 30.05], [1.91, 1.33, 29.3], [1.75, 12.26, 30.21], [5.62, 1.01, 29.39], [5.75, 12.58, 29.19], [2.77, 8.61, 53.9], [2.77, 4.53, 53.88], [4.77, 8.41, 52.99], [4.77, 4.7, 52.98], [5.93, 10.27, 53.14], [2.05, 10.28, 52.81], [2.19, 6.58, 52.51], [5.62, 6.55, 52.19], [2.46, 10.27, 50.68], [4.99, 10.28, 50.67], [5.01, 6.56, 50.15], [2.89, 6.55, 50.06], [1.99, 8.49, 49.34], [2.0, 4.61, 49.33], [5.74, 8.29, 49.17], [5.74, 4.83, 49.16], [2.73, 8.6, 47.17], [2.73, 4.51, 47.16], [4.97, 8.36, 47.04], [4.97, 4.75, 47.04], [5.86, 10.27, 46.25], [1.98, 10.27, 46.08], [1.98, 6.56, 45.85], [5.46, 6.55, 45.73], [2.46, 10.27, 43.99], [4.97, 10.27, 43.87], [4.97, 6.55, 43.64], [2.86, 6.55, 43.47], [1.97, 8.46, 42.69], [1.98, 4.64, 42.68], [5.72, 8.23, 42.56], [5.73, 4.88, 42.56], [2.73, 8.6, 40.54], [2.73, 4.51, 40.53], [4.97, 8.36, 40.41], [4.97, 4.75, 40.41], [5.86, 10.27, 39.62], [1.98, 10.27, 39.45], [1.98, 6.56, 39.22], [5.46, 6.55, 39.1], [2.46, 10.27, 37.36], [4.97, 10.27, 37.24], [4.97, 6.55, 37.01], [2.86, 6.55, 36.84], [1.97, 8.46, 36.06], [1.98, 4.64, 36.05], [5.72, 8.23, 35.93], [5.73, 4.88, 35.93], [2.75, 8.61, 33.94], [2.81, 4.55, 33.98], [5.01, 8.48, 33.72], [5.05, 4.84, 33.72], [5.87, 10.28, 32.65], [1.97, 10.27, 32.91], [2.12, 6.58, 32.31], [5.32, 6.61, 32.33], [2.67, 10.34, 30.85], [4.94, 10.0, 29.77], [5.37, 6.51, 30.19], [3.51, 6.48, 29.14], [2.48, 8.16, 30.22], [2.41, 4.95, 30.26], [0.48, 8.06, 29.29], [0.31, 4.73, 29.49]], "relaxed_positions_A": [[1.48, 3.94, 6.68], [4.45, 4.97, 6.58], [2.95, 1.29, 7.8], [0.0, 14.81, 8.15], [5.95, 6.24, 8.07], [1.41, 2.44, 9.41], [4.38, 3.7, 9.49], [2.82, 0.04, 11.0], [2.87, 6.13, 11.07], [4.5, 2.44, 12.44], [1.5, 3.72, 12.48], [4.5, 5.0, 12.52], [2.88, 1.28, 13.9], [2.84, 7.4, 13.96], [4.34, 3.69, 15.47], [1.39, 4.99, 15.52], [0.01, 1.28, 16.91], [3.0, 0.0, 16.95], [3.01, 6.16, 16.99], [4.38, 2.44, 18.38], [1.35, 3.75, 18.43], [5.83, 0.03, 19.94], [5.87, 6.16, 20.0], [1.51, 2.44, 21.38], [4.5, 3.72, 21.42], [1.51, 5.0, 21.47], [5.91, 1.28, 22.87], [5.81, 7.38, 22.89], [1.41, 3.65, 24.41], [4.43, 4.93, 24.49], [3.22, 1.2, 25.73], [0.12, 14.77, 26.5], [-0.01, 6.18, 25.96], [1.79, 2.48, 27.25], [4.63, 3.6, 27.4], [4.48, 11.37, 6.68], [1.46, 12.41, 6.58], [5.94, 8.73, 7.8], [2.99, 7.37, 8.15], [2.96, 13.68, 8.07], [4.4, 9.88, 9.41], [1.38, 11.14, 9.49], [5.81, 7.48, 11.0], [5.86, 13.56, 11.07], [1.51, 9.88, 12.44], [4.5, 11.15, 12.48], [1.51, 12.43, 12.52], [5.87, 8.71, 13.9], [5.83, 14.84, 13.96], [1.35, 11.12, 15.47], [4.38, 12.43, 15.52], [3.01, 8.71, 16.91], [0.01, 7.44, 16.95], [0.01, 13.59, 16.99], [1.39, 9.88, 18.38], [4.34, 11.19, 18.43], [2.84, 7.47, 19.94], [2.88, 13.59, 20.0], [4.5, 9.88, 21.38], [1.5, 11.15, 21.42], [4.5, 12.43, 21.47], [2.87, 8.73, 22.85], [2.82, 14.81, 22.94], [4.37, 11.24, 24.31], [1.39, 12.46, 24.55], [5.97, 8.66, 25.72], [2.98, 7.29, 26.01], [3.0, 13.58, 26.08], [4.29, 9.92, 26.98], [1.4, 10.92, 27.33], [2.8, 1.19, 53.96], [2.79, 11.99, 53.95], [4.8, 0.99, 53.06], [4.8, 12.15, 53.05], [5.96, 2.85, 53.21], [2.08, 2.86, 52.88], [2.22, 14.04, 52.58], [5.65, 14.01, 52.26], [2.49, 2.86, 50.75], [5.02, 2.86, 50.74], [5.03, 14.01, 50.22], [2.91, 14.01, 50.13], [2.02, 1.08, 49.4], [2.03, 12.06, 49.4], [5.76, 0.87, 49.24], [5.77, 12.28, 49.23], [2.76, 1.18, 47.23], [2.76, 11.96, 47.23], [4.99, 0.94, 47.11], [4.99, 12.2, 47.1], [5.88, 2.85, 46.32], [2.01, 2.85, 46.15], [2.01, 14.01, 45.92], [5.48, 14.01, 45.8], [2.49, 2.85, 44.06], [5.0, 2.86, 43.94], [5.0, 14.01, 43.71], [2.89, 14.0, 43.54], [2.0, 1.05, 42.75], [2.0, 12.09, 42.74], [5.75, 0.81, 42.63], [5.75, 12.34, 42.63], [2.76, 1.18, 40.6], [2.76, 11.96, 40.6], [4.99, 0.94, 40.48], [4.99, 12.2, 40.48], [5.88, 2.85, 39.69], [2.01, 2.85, 39.52], [2.01, 14.01, 39.29], [5.48, 14.01, 39.17], [2.49, 2.85, 37.43], [5.0, 2.86, 37.31], [5.0, 14.01, 37.08], [2.89, 14.0, 36.91], [2.0, 1.05, 36.12], [2.0, 12.09, 36.11], [5.75, 0.81, 36.0], [5.75, 12.34, 36.0], [2.79, 1.08, 34.01], [2.77, 12.0, 34.01], [5.02, 0.86, 33.83], [5.02, 12.06, 33.83], [5.98, 2.83, 33.28], [2.11, 2.84, 33.05], [1.99, 13.97, 32.57], [5.43, 13.97, 32.47], [2.66, 2.81, 30.98], [5.16, 3.09, 30.97], [4.94, 14.17, 30.39], [2.83, 14.2, 30.09], [1.93, 1.3, 29.32], [1.76, 12.25, 30.29], [5.63, 1.02, 29.38], [5.79, 12.59, 29.24], [2.8, 8.63, 53.96], [2.79, 4.55, 53.95], [4.8, 8.43, 53.06], [4.8, 4.71, 53.05], [5.96, 10.29, 53.21], [2.08, 10.3, 52.88], [2.22, 6.6, 52.58], [5.65, 6.57, 52.26], [2.49, 10.29, 50.75], [5.02, 10.3, 50.74], [5.03, 6.58, 50.22], [2.91, 6.57, 50.13], [2.02, 8.51, 49.4], [2.03, 4.63, 49.4], [5.76, 8.31, 49.24], [5.77, 4.85, 49.23], [2.76, 8.62, 47.23], [2.76, 4.53, 47.23], [4.99, 8.38, 47.11], [4.99, 4.76, 47.1], [5.88, 10.29, 46.32], [2.01, 10.29, 46.15], [2.01, 6.57, 45.92], [5.48, 6.57, 45.8], [2.49, 10.29, 44.06], [5.0, 10.29, 43.94], [5.0, 6.57, 43.71], [2.89, 6.57, 43.54], [2.0, 8.48, 42.75], [2.0, 4.66, 42.74], [5.75, 8.24, 42.63], [5.75, 4.9, 42.63], [2.76, 8.62, 40.6], [2.76, 4.53, 40.6], [4.99, 8.38, 40.48], [4.99, 4.76, 40.48], [5.88, 10.29, 39.69], [2.01, 10.29, 39.52], [2.01, 6.57, 39.29], [5.48, 6.57, 39.17], [2.49, 10.29, 37.43], [5.0, 10.29, 37.31], [5.0, 6.57, 37.08], [2.89, 6.57, 36.91], [2.0, 8.48, 36.12], [2.0, 4.66, 36.11], [5.75, 8.24, 36.0], [5.75, 4.9, 36.0], [2.78, 8.6, 34.01], [2.82, 4.56, 34.03], [5.04, 8.47, 33.78], [5.06, 4.85, 33.78], [5.9, 10.29, 32.76], [1.98, 10.29, 33.02], [2.11, 6.6, 32.38], [5.31, 6.61, 32.37], [2.74, 10.39, 30.98], [4.78, 10.0, 29.52], [5.4, 6.55, 30.21], [3.51, 6.52, 29.2], [2.54, 8.25, 30.27], [2.45, 4.93, 30.26], [0.51, 8.11, 29.37], [0.33, 4.76, 29.52]], "largest_force_eV_per_A": 0.033}, "notes_on_the_results": {"warnings": ["The slab of Sr₃As₄ carries a field, by which its levels are put 0.13 eV higher at the interface than in its middle. The values are less sure for that.", "The joined cell has next to no gap in r²SCAN, so the offsets depend on how the states there are filled.", "The joined cell has rearranged, moving an atom of S in Cu₂HgSiS₄ by 1.2 Å, and another search could end elsewhere."]}, "run_times": ["structure search with the learned potential PET-MAD and D3 (198 atoms): 268 s on 16 vCPUs (AMD EPYC).", "r²SCAN+rVV10 potentials and edges of a bulk crystal in our DFT code, 2 runs (14 to 16 atoms): 8 to 22 s each on 16 vCPUs (AMD EPYC).", "HSE06 band edges of a bulk crystal in our DFT code, 2 runs (14 to 16 atoms): 9 to 25 s each on 16 vCPUs (AMD EPYC).", "r²SCAN+rVV10 relaxation of a slab in our DFT code, 3 runs (70 to 198 atoms): 243 to 2,538 s each on 16 vCPUs (Intel Xeon).", "r²SCAN+rVV10 single point of a slab in our DFT code, 3 runs (70 to 198 atoms): 105 to 843 s each on 16 vCPUs (Intel Xeon)."]}